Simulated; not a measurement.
{"formula": "Gd3LuV4O16", "space_group": "C222", "property": "magnetic ground state among collinear orders", "method": {"name": "r²SCAN", "program": "dft", "known_error": "On compounds whose moments are Gd's in our tests, it told rightly whether a magnet has a net moment or is an antiferromagnet in 74 of 88, and gave a net moment to 14 of the 68 antiferromagnets. Its competing phases and elements may have used any of our builds. Put on one zero, their energies agreed within 0.13 meV per atom in nine of ten, but about one magnetic run in fifty ended in another state."}, "notes": ["The moments are spins alone, and a site's is that within a sphere whose radius is about 0.4 of its atom's shortest bond.", "A label such as Gd1 counts that element's sites, in the structure's order.", "In a wide-gap oxide of Ti, V, Nb, Ta, Mo or W, the gap in r²SCAN is typically 0 to 15% below the measured edge of absorption, by our tests."], "caution": "Some of these results are doubtful; see the notes after them.", "structure": {"cell": {"a": 6.31, "b": 10.121, "c": 10.141}, "sites": [["Gd", "2a", 0, 0, 0], ["Gd", "4k", 0.25, 0.25, 0.2526], ["Lu", "2c", 0.5, 0, 0.5], ["V", "2b", 0, 0.5, 0], ["V", "2d", 0, 0, 0.5], ["V", "4k", 0.25, 0.25, 0.7442], ["O", "8l", 0.0785, 0.159, 0.8373], ["O", "8l", 0.0793, 0.3441, 0.6527], ["O", "8l", 0.1726, 0.4082, 0.0914], ["O", "8l", 0.1757, 0.0905, 0.4094]], "relaxed_in": "r²SCAN", "starting_structure": "a guess, made by putting other elements into another crystal's structure, and relaxing or resizing it with learned potentials"}, "values": {"magnetic_order": "ferrimagnetic", "kind_of_order_is_decided_in_this_method": false, "net_moment_μB_per_formula_unit": 7.0, "magnetisation_T": 0.25, "site_moments_μB": {"Gd1": -6.88, "Gd2": 6.87}, "list_of_orders": [{"order": "the ground state's order (spins opposed in all of the Gd1–Gd2 pairs at 3.93 Å, none of the Gd2–Gd2 pairs at 5.93 Å and none of the Gd1–Gd1 pairs at 5.96 Å)", "energy_meV_per_magnetic_atom": -0.9}, {"order": "spins opposed in all of the Gd1–Gd2 pairs at 3.93 Å, all of the Gd2–Gd2 pairs at 5.93 Å and none of the Gd1–Gd1 pairs at 5.96 Å", "energy_meV_per_magnetic_atom": -0.8}, {"order": "spins opposed in 3/4 of the Gd1–Gd2 pairs at 3.93 Å, half of the Gd2–Gd2 pairs at 5.93 Å and half of the Gd1–Gd1 pairs at 5.96 Å", "energy_meV_per_magnetic_atom": -0.6}, {"order": "parallel spins", "energy_meV_per_magnetic_atom": 0}]}, "ground_state": {"method": "r²SCAN", "program": "dft", "energy_above_hull_meV_per_atom": 3}, "notes_on_the_results": {"notes": ["By their coarse meshes of k-points, the list's energies can be several meV off.", "The lowest orders that were compared lie within 1 meV per magnetic atom of each other, so in this method the crystal would order only below about 10 K, if at all, unless other pairs of spins couple more strongly.", "The magnetic order is undecided, since the lowest states are too close to rank with confidence. One of them has opposed spins and no net moment, and the values are for another. Spins are opposed in all of the Gd1–Gd2 pairs at 3.93 Å.", "This is the lowest state found from 11 collinear starts. The list's distances and energies, per Gd, are from rougher runs with fewer k-points, on the structure relaxed from parallel spins. With the full k-points, and relaxed only where that promised a gain, this state lies 0.9 meV per Gd below parallel spins. Relaxing this order promised next to no gain, so its structure is the one to which the parallel start relaxed. In the rougher runs, an opposed order at −0.4 meV per Gd has a gap in r²SCAN that is 0.05 eV wider than parallel spins'. The list leaves out further states, from −0.4 up."]}}